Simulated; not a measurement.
{"solid": "TiF4", "about": "A crystal that was tested as a rival to conductors in their atomic layer deposition. It may be unstable, or no solid at these temperatures. It was relaxed from a database's structure, with no shaking. No other forms were searched, so this needn't be the lowest or the usual one.", "method": "Plane-wave PAW DFT, with no Hubbard U or spin–orbit coupling. rev-vdW-DF2 made the structures, and the other functionals are single points on those. Each energy had a search for lower electronic states, and is extrapolated to no smearing. optB88-vdW is close kin to rev-vdW-DF2, so their agreement shows little, and RPBE has no dispersion, which leaves layered and molecular crystals strained or unbound. Every functional's thermal terms come from rev-vdW-DF2's harmonic phonons (by phonopy), at a fixed volume, with no electronic, magnetic or configurational entropy. Melting, sublimation and other changes of phase are ignored.", "lab_check": "This sort of solid hasn't been checked against measurements here.", "formation_in_eV_an_atom": {"from": "solid Ti and F₂ as an ideal gas at 1 bar", "static_energy": {"rev-vdW-DF2": -3.446, "r²SCAN+rVV10": -3.655, "optB88-vdW": -3.522, "RPBE": -3.267}, "agreement_on_that": "The methods agree on the sign, and range over 0.39 eV an atom, or 11% of their mean.", "enthalpy_at_298_K": {"rev-vdW-DF2": -3.428, "r²SCAN+rVV10": -3.637, "optB88-vdW": -3.504, "RPBE": -3.25}, "free_energy_at_200_°C": {"rev-vdW-DF2": -3.129, "r²SCAN+rVV10": -3.338, "optB88-vdW": -3.204, "RPBE": -2.95}, "free_energy_at_300_°C": {"rev-vdW-DF2": -3.067, "r²SCAN+rVV10": -3.276, "optB88-vdW": -3.143, "RPBE": -2.889}, "free_energy_at_400_°C": {"rev-vdW-DF2": -3.007, "r²SCAN+rVV10": -3.216, "optB88-vdW": -3.083, "RPBE": -2.829}}, "in_rev-vdW-DF2": {"space_group": "Pnma (62)", "volume_in_Å³_an_atom": 14.33, "shortest_distances_in_Å": {"F–F": 2.57, "F–Ti": 1.745}, "structure": {"cell": {"a_Å": 22.897, "b_Å": 3.887, "c_Å": 9.658, "alpha": 90.0, "beta": 90.0, "gamma": 90.0}, "fractional_positions": "Ti 0.5747 0.2500 0.6497; Ti 0.4253 0.7500 0.3503; Ti 0.9253 0.7500 0.1497; Ti 0.0747 0.2500 0.8503; Ti 0.0985 0.2500 0.4487; Ti 0.9015 0.7500 0.5513; Ti 0.4015 0.7500 0.9487; Ti 0.5985 0.2500 0.0513; Ti 0.7335 0.2500 0.8023; Ti 0.2665 0.7500 0.1977; Ti 0.7665 0.7500 0.3023; Ti 0.2335 0.2500 0.6977; F 0.0708 0.2500 0.6431; F 0.9292 0.7500 0.3569; F 0.4292 0.7500 0.1431; F 0.5708 0.2500 0.8569; F 0.4981 0.2500 0.6414; F 0.5019 0.7500 0.3586; F 0.0019 0.7500 0.1414; F 0.9981 0.2500 0.8586; F 0.7913 0.2500 0.9215; F 0.2087 0.7500 0.0785; F 0.7087 0.7500 0.4215; F 0.2913 0.2500 0.5785; F 0.7742 0.2500 0.3043; F 0.2258 0.7500 0.6957; F 0.7258 0.7500 0.8043; F 0.2742 0.2500 0.1957; F 0.4205 0.2500 0.3344; F 0.5795 0.7500 0.6656; F 0.0795 0.7500 0.8344; F 0.9205 0.2500 0.1656; F 0.5262 0.2500 0.1120; F 0.4738 0.7500 0.8880; F 0.9738 0.7500 0.6120; F 0.0262 0.2500 0.3880; F 0.0904 0.2500 0.0271; F 0.9096 0.7500 0.9729; F 0.4096 0.7500 0.5271; F 0.5904 0.2500 0.4729; F 0.1599 0.2500 0.8091; F 0.8401 0.7500 0.1909; F 0.3401 0.7500 0.3091; F 0.6599 0.2500 0.6909; F 0.3990 0.2500 0.9658; F 0.6010 0.7500 0.0342; F 0.1010 0.7500 0.4658; F 0.8990 0.2500 0.5342; F 0.2725 0.2500 0.8546; F 0.7275 0.7500 0.1454; F 0.2275 0.7500 0.3546; F 0.7725 0.2500 0.6454; F 0.6359 0.2500 0.2095; F 0.3641 0.7500 0.7905; F 0.8641 0.7500 0.7095; F 0.1359 0.2500 0.2905; F 0.1757 0.2500 0.5456; F 0.8243 0.7500 0.4544; F 0.3243 0.7500 0.0456; F 0.6757 0.2500 0.9544"}, "phonons": {"atoms_in_the_supercell": 180, "highest_in_cm⁻¹_with_no_LO–TO_splitting": 805, "zero_point_energy_in_eV_an_atom": 0.056, "entropy_at_298_K_in_J/K_a_mole_of_formula_units": 128.3}}, "Kohn–Sham_gap_in_eV_on_the_k-mesh,_which_can_miss_the_band_edges_or_a_crossing": {"rev-vdW-DF2": 4.29, "r²SCAN+rVV10": 4.78, "optB88-vdW": 4.29, "RPBE": 4.35}, "doubts": ["Some of these results are doubtful; see the notes after them."], "notes_on_the_results": {"doubts": ["1.8% of its modes are imaginary, down to 133i cm⁻¹, so either this structure would distort or the supercell or its k-mesh is too small. They count as 50 cm⁻¹, which makes its entropy doubtful."]}, "run_times": ["rev-vdW-DF2 relaxation of a crystal (60 atoms): 14 s on 16 vCPUs (AMD EPYC).", "rev-vdW-DF2 single point, with a search for lower electronic states (60 atoms): 22 s on 16 vCPUs (AMD EPYC).", "r²SCAN+rVV10 single point, with a search for lower electronic states (60 atoms): 43 s on 16 vCPUs (AMD EPYC).", "optB88-vdW single point, with a search for lower electronic states (60 atoms): 29 s on 16 vCPUs (AMD EPYC).", "RPBE single point, with a search for lower electronic states (60 atoms): 19 s on 16 vCPUs (AMD EPYC).", "rev-vdW-DF2 forces for phonopy's finite displacements, in the DFT code (180 atoms): 1,259 s on 16 vCPUs (AMD EPYC)."]}